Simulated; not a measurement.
{"what": "One Ne atom of 50 eV hits fluorinated monoclinic HfO₂(-111), with 18.3 F per nm², along the normal, as an ion from a plasma would", "aimed_at": "point 1 of an evenly scattered sequence", "series": "Other records change one of the energy, the projectile, the angle, the aim and the surface.", "method": "Born–Oppenheimer dynamics on r²SCAN forces from plane-wave PAW DFT in VASP, at a cutoff of 400 eV, with the PAW files F_GW_new, Hf_sv_GW, O_GW_new and Ne_GW, the Γ point, Gaussian smearing of 0.08 eV and no dipole correction. Our script moved the atoms by velocity Verlet, with a varying time step. The slab was relaxed in r²SCAN, to forces of 0.04 eV/Å, and starts at rest, with no thermal or zero-point motion. The Ne arrives as a neutral atom with 50 eV far from the surface, and stands for an ion that has been neutralised on its way in. The atoms at the slab's back are on weak springs, with friction and a mass of at least 16 daltons, so that they take up the shock as a deep solid would. Atoms over 4.6 Å to the side of the first contact have a weaker friction, which takes up what would have spread sideways, unless the projectile has touched them or they're off their sites. Spin-polarised states are tried as atoms come loose. They're also tried every 70 steps while a bond is broken. If a trial's state is lower, and the atom or group that gains the moment is loose, that gets the difference back as motion, having been pulled back by too high a state. Otherwise the difference is lost. Whatever comes clear of the slab is taken out of the cell, and its energy is corrected for the rest of its way by calculating it and the slab apart. The run ends 60 fs after the last atom had 1 eV or was on its way out, or at a limit of time or steps. It goes on for up to 510 fs after the hardest collision while a halogen, or a projectile heavier than He, is driven in and most of the energy is potential, since it may then rebound. If a bond has changed, an atom other than H is over 2 Å from its place, or the slab has gained or lost an atom, it's then relaxed with its back held, which is a sudden quench.", "surface": "The slab was cut from the bulk crystal, with 3 trilayers, of which the lowest is held. Some of the top layer's O were each exchanged for two F, at places that were sought with the learned potential PET-MAD and ranked in r²SCAN+rVV10. That layer is an oxyfluoride, with about a quarter of the F below the surface. Its back has the same ending, which is held too. The cell is Hf₃₆O₄₈F₄₈, over 131 Å², and 10.8 Å thick. Here only 45 atoms count as its back, and the rest are free.", "known_errors": "This is one trajectory, and no yield or mean. The first collision changes smoothly with the aim and the energy, but what leaves and what damage stays can change wholly with a shift of a few tenths of an Å, as a real surface's vibrations would bring. The surface is undamaged, where one under a plasma is soon disordered. The electrons stay in their ground state, so an ion's neutralisation energy and any heating of the electrons are left out. Along the part of its path that lies no more than 1 Å outside the slab, Lindhard and Scharff's formula puts the projectile's loss to them at 5.2 eV (10% of its energy), which is only a rough guide for so slow an atom, and ignores the slab's gap, which should lessen it. The usual cells' sizes and frictions were tested with the learned potential NEP89 and a ZBL repulsion, on 780 impacts of Ar at 25 to 75 eV on 13 surfaces, against cells of about 800 to 1,500 atoms, which for the amorphous ones were wider but no deeper. The projectile's fate was the same in 97%, and the energy that it kept differed by a mean 0.4% of the impact's. Where either cell lost an atom off its top, both lost as many in about 70%. The counts of broken bonds differed by 28% of their mean. This sort of impact hasn't been checked against measurements.", "depths": "Depths count down from the host's top, which is the highest atom of its own elements in the slab at rest, outside any loose molecule, and are negative above that. Bonds are judged by distance.", "first_atoms_near_the_line_of_flight_in_r²SCAN": [{"atom": "F", "depth_Å": -0.96, "off_the_line_by_Å": 1.14, "bonded_to": "2 Hf", "its_shortest_bond_Å": 2.0, "Bader_charge_e": -0.71}, {"atom": "Hf", "depth_Å": 0.48, "off_the_line_by_Å": 1.3, "bonded_to": "3 O and 4 F", "its_shortest_bond_Å": 1.96, "Bader_charge_e": 2.69}, {"atom": "O", "depth_Å": 0.09, "off_the_line_by_Å": 1.92, "bonded_to": "3 Hf", "its_shortest_bond_Å": 1.96, "Bader_charge_e": -1.25}, {"atom": "F", "depth_Å": 1.08, "off_the_line_by_Å": 0.93, "bonded_to": "3 Hf", "its_shortest_bond_Å": 2.13, "Bader_charge_e": -0.78}], "outcome_in_r²SCAN": "The Ne is still trapped at the end, and once relaxed lies 1.5 Å beneath the host's top, 2.31 Å from the nearest F. Nothing leaves within 465 fs. Once relaxed, atoms of the slab that have moved by over 1 Å: 1 Hf, 3 O and 3 F (the deepest began 2.7 Å beneath the host's top), of which 2 took a like atom's place. The furthest move is 4.66 Å. Bonds between its remaining atoms that are broken: 8 Hf–O and 8 Hf–F. New ones: 7 Hf–O and 4 Hf–F (1.88 to 2.58 Å).", "the_trajectory_in_r²SCAN": {"fs": 465, "steps": 227, "the_projectile's_greatest_depth_Å": 2.74, "its_closest_approaches_Å": {"F": 1.38, "Hf": 1.74, "O": 1.29}, "falls_to_a_lower_electronic_state": ["0.01 eV at 66 fs"], "greatest_kinetic_energy_of_one_of_the_slab's_atoms_eV": {"O": {"in_the_trajectory": 18.34, "from_a_head-on_collision_of_two_free_atoms": 49.33}, "Hf": {"in_the_trajectory": 1.14, "from_a_head-on_collision_of_two_free_atoms": 18.25}, "F": {"in_the_trajectory": 7.31, "from_a_head-on_collision_of_two_free_atoms": 49.95}}, "where_the_energy_is_at_the_end_eV": {"the_motion_of_all_that_left": 0.0, "the_motion_of_all_that_stayed": 12.5, "potential_energy": 15.4, "taken_up_by_friction": 22.76, "lost_in_changes_of_electronic_state": 0.01, "lost_by_the_total's_error": -0.67}, "some_steps": {"columns": ["fs", "the projectile's depth, Å", "its kinetic energy, eV", "its nearest atom, Å", "the slab's kinetic energy, eV", "the potential energy, eV"], "rows": [[0.6, -3.5, 50.0, "F 2.79", 0.0, 0.0], [3.6, -2.85, 49.81, "F 2.21", 0.0, 0.16], [6.6, -2.2, 47.92, "F 1.70", 0.03, 2.01], [9.7, -1.56, 40.47, "F 1.38", 1.38, 8.19], [13.1, -0.94, 37.7, "F 1.59", 6.53, 5.74], [16.5, -0.34, 33.66, "O 1.69", 7.29, 9.06], [20.3, 0.23, 29.42, "O 1.65", 6.92, 13.68], [24.2, 0.79, 27.0, "O 1.57", 7.49, 15.46], [27.7, 1.23, 15.08, "O 1.29", 11.97, 23.06], [57.9, 2.72, 0.6, "O 1.72", 18.91, 30.2], [155.1, 1.6, 2.69, "F 1.84", 19.28, 21.11], [286.7, 1.42, 0.34, "F 2.22", 14.24, 20.47], [435.0, 1.06, 0.49, "O 2.17", 12.78, 15.7]]}}, "the_hardest_collision": {"about": "The step with the greatest force on the projectile, before anything had left. Its potential energy counts from the slab at rest and the projectile far away, and is a single point in each method on r²SCAN's structures.", "fs": 27.7, "depth_Å": 1.23, "nearest_atom": "O", "distance_Å": 1.29, "r²SCAN_force_eV_per_Å": 43.8, "the_projectile's_kinetic_energy_eV": 15.08, "potential_energy_eV": {"r²SCAN": 23.06, "r²SCAN+rVV10": 22.87, "PBEsol": 21.95, "RPBE": 23.71}, "the_methods'_spread": "1.76 eV, which is 4% of the impact's energy"}, "afterwards": {"about": "The slab was relaxed in r²SCAN to forces of 0.05 eV/Å, which can leave a few tenths of an eV of strain. The lasting energy is that of this slab over the untouched slab's and the free projectile's. The other methods' are single points on r²SCAN's structures.", "lasting_energy_eV (negative is downhill)": {"r²SCAN": 1.4, "r²SCAN+rVV10": 1.59, "PBEsol": 1.31, "RPBE": 0.48}, "methods_on_its_sign": "they agree", "starting_places_with_no_like_atom_within_1_Å": "1 Hf, 1 O and 3 F", "the_projectile's_place": "0.22 2.93 -1.51", "the_furthest_moves_of_over_1_Å": ["F from -2.29 -2.15 0.33 to -1.40 1.20 3.44", "O from 0.46 2.26 -1.71 to 2.34 5.22 -2.68", "O from 2.37 5.29 -2.73 to 3.95 6.97 -1.48", "O from -2.91 -3.94 -1.43 to -2.21 -2.22 0.13", "Hf from -0.69 3.01 0.00 to -1.08 1.81 1.70", "F from 0.22 -1.12 0.96 to -0.32 -0.20 1.34", "F from -5.38 2.56 0.96 to -6.11 2.96 1.55"]}, "starting_structure": {"about": "36 atoms at and beneath the first contact, relaxed in r²SCAN. All places are in Cartesian Å, with x and y from the aim, and z from the host's top. The line of flight crosses x = y = 0 at z = 3.78.", "cell": [[11.87, 0.0, 0.0], [-4.945, 11.033, 0.0], [0.0, 0.0, 24.8]], "r²SCAN_gap_on_these_k-points_eV": 5.22, "atoms": ["F -0.35 3.53 1.78", "F -1.01 -3.82 1.78", "F 1.84 -3.21 1.19", "F -3.76 0.47 1.19", "F 0.22 -1.12 0.96", "F 2.80 -0.61 0.89", "F -2.80 3.07 0.89", "F 1.07 1.84 0.64", "F -2.29 -2.15 0.33", "F 3.97 1.53 0.33", "Hf -0.69 3.01 0.00", "Hf -1.35 -4.34 0.00", "O -1.52 1.18 -0.09", "Hf 1.99 -2.06 -0.30", "Hf -3.61 1.62 -0.29", "Hf -1.10 -0.69 -0.48", "F -0.04 -2.76 -0.73", "F 0.62 4.60 -0.72", "Hf 2.21 1.47 -0.98", "Hf -4.06 -2.20 -0.98", "F 0.90 -0.24 -1.08", "O -3.17 -0.35 -1.21", "O 3.09 3.33 -1.21", "O 2.43 -4.02 -1.21", "O 3.35 -0.26 -1.43", "O -2.25 3.42 -1.43", "O 0.46 2.26 -1.71", "O -1.10 -1.10 -2.42", "O 1.71 -2.06 -2.73", "O 2.50 1.56 -3.08", "Hf -2.79 -0.16 -3.35", "O -1.51 1.39 -3.54", "Hf 2.99 -0.50 -3.55", "Hf 0.44 2.02 -3.77", "Hf -0.03 -2.00 -3.97", "O 0.94 -0.04 -4.25"]}, "run_times": ["r²SCAN relaxation in VASP (132 atoms): 1,731 s on 32 vCPUs (AMD EPYC).", "single points of a free atom or molecule in VASP, in several spin states (r²SCAN) (1 atoms): 35 s on 16 vCPUs (AMD EPYC).", "a leg of a r²SCAN trajectory in VASP, 5 runs (133 atoms): 2,077 to 7,505 s each on 32 vCPUs (AMD EPYC, Intel Xeon).", "r²SCAN relaxation in VASP, after an impact, 2 runs (133 atoms): 2,764 to 5,623 s each on 32 vCPUs (AMD EPYC).", "single points in VASP (r²SCAN, r²SCAN+rVV10, PBEsol, RPBE), 3 runs (132 to 133 atoms): 383 to 524 s each on 32 vCPUs (AMD EPYC, Intel Xeon).", "single points of a free atom or molecule in VASP, in several spin states (r²SCAN, r²SCAN+rVV10, PBEsol, RPBE) (1 atoms): 72 s on 16 vCPUs (AMD EPYC).", "r²SCAN single point in VASP, with Bader's charges by critic2 (132 atoms): 262 s on 32 vCPUs (AMD EPYC)."]}